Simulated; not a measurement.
{"formula": "KLuSiS4", "space_group": "P2_1", "property": "band gap", "method": {"name": "HSE06, without phonons or spin–orbit coupling, but for the values that name the coupling", "program": "dft", "known_error": "In our tests on 150 semiconductors to which it gave 1 to 4 eV, HSE06 missed the measured gap by 0.3 eV on average, and was up to about 1 eV too narrow in ionic ones."}, "notes": ["HSE06's band edges were sought on its k-mesh, at points where the ground state's bands lie at or near their edges, and where its own levels pointed to a narrower gap. So a place that symmetry doesn't fix is usually taken from those bands, and is only rough.", "Coordinates of k are in the reciprocal axes of the conventional cell."], "caution": "The crystal's structure or ground state is in some doubt; see the notes after the results.", "values": {"band_gap_eV": 3.99, "gap_type": "indirect", "valence_top_at": "near k = (0.35, 0, −0.6)", "conduction_bottom_at": "near k = (0.46, 0, −0.14)", "least_direct_gap_eV": 4.05, "least_direct_gap_at": "zone-boundary point k = (0.5, 0, −0.5)", "band_gap_with_spin_orbit_eV": 3.98}, "structure": {"cell": {"a": 6.319, "b": 6.575, "c": 8.564, "beta": 107.51}, "sites": [["K", "2a", 0.2345, 0, 0.4362], ["Lu", "2a", 0.2697, 0.0218, 0.9506], ["Si", "2a", 0.2776, 0.4831, 0.1717], ["S", "2a", 0.0718, 0.4245, 0.9306], ["S", "2a", 0.078, 0.4846, 0.3279], ["S", "2a", 0.4781, 0.7505, 0.783], ["S", "2a", 0.4786, 0.7485, 0.1965]], "relaxed_in": "r²SCAN", "starting_structure": "a guess, made by putting other elements into another crystal's structure, and relaxing or resizing it with learned potentials"}, "ground_state": {"method": "r²SCAN", "program": "dft", "energy_above_hull_meV_per_atom": 0, "band_gap_eV": 3.33, "magnetic_order": "none"}, "notes_on_the_results": {"notes": ["At their nearest, the two edges' k-points lie 0.23 Å⁻¹ apart.", "The gap with spin–orbit coupling is HSE06's, less the 0.01 eV that the coupling takes from the gap in r²SCAN on this structure.", "The remaining notes are on the crystal's structure and ground state.", "Learned potentials relaxed some other structures of this formula and put them higher, and DFT didn't calculate them, so one may still be lower."]}, "run_times": {"this_property": ["HSE06 single point with band energies (14 atoms, 3×3×3 k-mesh, bands at 9 k-points): 23 s on 16 vCPUs (AMD EPYC).", "r²SCAN+SOC single point with band energies (14 atoms, 30 k-points, with a search for the band edges over many further k-points): 58 s on 16 vCPUs (AMD EPYC).", "Together these used 22 vCPU-minutes.", "Of these, the runs added for a study of the band edges with spin–orbit coupling (methods run: r²SCAN+SOC) used 15 vCPU-minutes.", "A calculation may also rest on runs that weren't added for it."]}}